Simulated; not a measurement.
{"property": "how strain changes a point defect's energies", "host": "zinc-blende AlAs", "formula": "AlAs", "defect": "Te on a site of As paired with an interstitial H", "symbol": "Te_As–H_i", "method": "Plane-wave PAW DFT, in a supercell of 256 sites with one k-point away from Γ, Gaussian smearing of 0.01 eV and no symmetry, at 0 K and without vibrations, dispersion or spin–orbit coupling. Each charge starts from its own lowest site, structure and spin, which a search of many sites, rebonded shapes and random moves had found in r²SCAN and HSE06, without strain and with an older build. HSE06 relaxed the atoms to 0.005 eV/Å without strain, and to 0.01 at each strain of the series. DD-r²SCAN and r²SCAN each moved the atoms again, without strain. Each method has its own lattice and elastic constants, and its cutoff's middle is 510 eV in HSE06, 570 eV in DD-r²SCAN and 570 eV in r²SCAN. DD-r²SCAN is a dielectric-dependent global hybrid on r²SCAN, whose 12.1% of exact exchange is the inverse of r²SCAN's optical permittivity. G₀W₀ gives only the slope of the host's gap, on r²SCAN's orbitals and lattice and among 6×6×6 k-points. Each relaxed cell was searched for lower electronic states. A strained one starts from the unstrained structure and magnetic order, so another form may come lower under strain. Dipoles come from the stress less the perfect supercell's, averaged over the defect's own symmetry.", "known_error": "Against measurements, and as a share of their mean size, HSE06 missed the volumes of 12 dopants in Si, Ge, GaAs and diamond by 20% on average, the pressure shifts of 16 levels in Si, Ge, GaAs and InP by 19%, and the traceless dipoles of 6 defects in Si and diamond by 26%, with every clear sign right. Most of those levels' shifts are largely the band's own. No other host was checked, and so no oxide or nitride.", "definitions": "Strain and stress are positive in tension. The conventional cell's a lies along x and its b in the plane of x and y, and tensors are listed as xx, yy, zz, yz, xz and xy. The elastic dipole is minus the formation energy's slope in the strain, with the atoms' chemical potentials fixed. The relaxation volume is that energy's slope in the pressure, where 1 Å³ is 6.24 meV/GPa. It's the crystal's change of volume at a fixed number of sites. An atom's listed neighbours are only its nearest, and may leave out bonds that are over about a tenth longer. Under biaxial strain the crystal is a film on the named plane with a free face, and under uniaxial stress a bar along the named direction with free sides, both by linear elasticity. Slopes are for the printed orientation under each equivalent plane or direction. The series takes at each sign the one that lowers the energy most, as if the defect could turn.", "notes": ["By the search it can also take the charge +2, at which it wasn't strained."], "host_crystal": {"space_group": "F-43m", "a_b_c_Å": {"HSE06": [5.682, 5.682, 5.682], "DD-r²SCAN": [5.667, 5.667, 5.667], "r²SCAN": [5.679, 5.679, 5.679]}, "volume_per_atom_Å3": {"HSE06": 22.94, "DD-r²SCAN": 22.76, "r²SCAN": 22.89}, "bulk_modulus_GPa": {"HSE06": 76, "DD-r²SCAN": 78, "r²SCAN": 76}, "elastic_constants_in_HSE06_GPa": {"C11": 116, "C12": 55, "C44": 57}, "band_gap_eV": {"HSE06": 2.09, "DD-r²SCAN": 2.34, "r²SCAN": 1.81}, "gap_under_pressure_meV_per_GPa": {"HSE06": -20.7, "DD-r²SCAN": -18.4, "r²SCAN": -19.6, "G₀W₀": -13.2}}, "states": [{"charge": 0, "net_spin_μB": 0, "structure_in_HSE06": {"point_group_within_0.04_Å": "3m", "in_words": "One H lies between the sites, with 1 Al at 1.67 Å. One Te has 3 Al at 2.65 Å and 1 Al at 3.14 Å, and lies 0.16 Å from a site of As, which in the perfect crystal has 4 neighbours at a mean 2.46 Å. The host's other largest moves are Al by 0.83 Å.", "nearest_atoms_Å": ["Te 1.39 1.39 -1.39", "H -1.39 -1.39 1.39", "Al -0.42 -0.42 0.42", "Al -0.02 2.98 -2.98", "Al 2.98 2.98 0.02", "Al 2.98 -0.02 -2.98"]}, "Bader_charges_and_volumes_in_HSE06": "H -0.79 e and 8.4 Å³; Te -1.41 e and 43.7 Å³; the perfect host's Al +2.07 e and 7.4 Å³; the perfect host's As -2.07 e and 38.5 Å³", "elastic_dipole_eV": {"HSE06": [5.6, 5.6, 5.6, 0.0, 0.0, 0.0], "DD-r²SCAN": [6.0, 6.0, 6.0, 0.0, 0.0, 0.0], "r²SCAN": [5.9, 5.9, 5.9, 0.0, 0.0, 0.0]}, "relaxation_volume_Å3": {"HSE06": 11.9, "DD-r²SCAN": 12.3, "r²SCAN": 12.4}, "slopes_of_the_formation_energy": {"meV_per_%_of_biaxial_strain": {"(0 0 1), (0 1 0), (1 0 0)": {"HSE06": -59, "DD-r²SCAN": -63, "r²SCAN": -62}}, "meV_per_%_of_strain_under_uniaxial_stress": {"[1 1 0], [1 -1 0], [1 0 -1], [0 1 1], [0 1 -1], [1 0 1]": {"HSE06": -29, "DD-r²SCAN": -31, "r²SCAN": -30}}}}], "agreement_of_the_methods": "Each of the defect's volumes and slopes has 3 methods. Of the 3 that aren't close to zero, they agree on every sign, and their range is a median 6% of the largest size.", "series_in_HSE06": {"hydrostatic_pressure": {"volume_change_%": [-1.5, 0.0, 1.5], "pressure_GPa": [1.17, 0.0, -1.1], "band_gap_eV": [2.067, 2.091, 2.115], "charge_0": {"change_in_formation_energy_meV": [84, 0, -84], "mean_distance_from_H_to_its_1_nearest_Al_Å": [1.674, 1.672, 1.67], "mean_distance_from_Te_to_its_3_nearest_Al_Å": [2.643, 2.653, 2.663]}}, "biaxial_strain_on_(0 0 1)_unless_another_is_named": {"strain_%": [-2.0, -1.0, 0.0, 1.0, 2.0], "stress_GPa": [-2.53, -1.23, 0.0, 1.15, 2.24], "volume_change_per_unit_strain": 1.05, "band_gap_eV": [1.917, 2.006, 2.091, 1.98, 1.877], "charge_0": {"change_in_formation_energy_meV": [122, 60, 0, -58, -113], "mean_distance_from_H_to_its_1_nearest_Al_Å": [1.676, 1.673, 1.672, 1.672, 1.67], "mean_distance_from_Te_to_its_3_nearest_Al_Å": [2.639, 2.646, 2.653, 2.661, 2.668]}}, "uniaxial_stress_along_[1 1 0]_unless_another_is_named": {"strain_%": [-1.0, 0.0, 1.0], "stress_GPa": [-1.19, 0.0, 1.14], "volume_change_per_unit_strain": 0.51, "band_gap_eV": [2.005, 2.091, 2.03], "charge_0": {"direction": ["[1 -1 0]", null, "[1 1 0]"], "change_in_formation_energy_meV": [28, 0, -31], "mean_distance_from_H_to_its_1_nearest_Al_Å": [1.674, 1.672, 1.672], "mean_distance_from_Te_to_its_3_nearest_Al_Å": [2.648, 2.653, 2.655]}}}, "run_times": ["HSE06 relaxation and search for lower states of the perfect supercell, in the DFT code (256 atoms): 82 s on one H200.", "HSE06 relaxation and search for lower states, in the DFT code (257 atoms): 108 s on one H100.", "HSE06 relaxations and searches for lower states under strain of the perfect supercell, in the DFT code, 3 runs (256 atoms): 155 to 163 s each on one H200.", "HSE06 relaxations and searches for lower states under strain of the perfect supercell, in the DFT code (256 atoms): 311 s on one H100.", "HSE06 relaxations and searches for lower states under strain, in the DFT code (257 atoms): 789 s on one H100.", "DD-r²SCAN relaxation and search for lower states of the perfect supercell, in the DFT code (256 atoms): 118 s on one H200.", "DD-r²SCAN relaxation and search for lower states, in the DFT code (257 atoms): 147 s on one H100.", "r²SCAN relaxation and search for lower states of the perfect supercell, in the DFT code (256 atoms): 209 s on 32 vCPUs (AMD EPYC).", "r²SCAN relaxation and search for lower states, in the DFT code (257 atoms): 498 s on 32 vCPUs (Intel Xeon 6975P-C)."]}